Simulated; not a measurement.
{"series": "N replaced by 2 O (1/2 for each (1×1) cell), on bare (100) faces of the class: metallic nitride", "what_changes": "the material, and with it the slab's cell and thickness", "about": "These values are gathered from the members' own records, and the series may have further members that aren't given here. A pair of members is compared in the methods that have both. The methods disagree on it if two put it in opposite orders, each by more than any stated margin, and it's otherwise too close to tell if one is within that margin. Signs are counted likewise. A percentage is null where the mean size is within the margin. Agreement between methods doesn't show that they're right.", "quantities": [{"quantity": "the mean energy of N(surface) + 2 H₂O(g) → 2 O(surface) + NH₃(g) + 1/2 H₂(g), in eV", "methods_and_checks": [{"for": ["bare HfN(100), at 4.9 per nm²", "bare NbN(100), at 5.2 per nm²", "bare TiN(100), at 5.6 per nm²", "bare VN(100), at 6.0 per nm²", "bare ZrN(100), at 4.8 per nm²"], "about": "r²SCAN+rVV10, on the lowest structures that a search on learned potentials and DFT's relaxations found. A mean or a change counts from the starting surface. RPBE and rev-vdW-DF2 are single points on the r²SCAN+rVV10 structures and lattice, and of those only rev-vdW-DF2 has dispersion. The cell keeps the untreated lattice, so a modified layer can be strained. Energies have no zero-point, thermal or spin–orbit terms, and none is a barrier. These values haven't been checked against measurements."}, {"for": ["bare cubic TaN(100), at 5.2 per nm²"], "about": "r²SCAN+rVV10, on the lowest structures that a search on learned potentials and DFT's relaxations found. A mean or a change counts from the starting surface. RPBE and rev-vdW-DF2 are single points on the r²SCAN+rVV10 structures and lattice, and of those only rev-vdW-DF2 has dispersion. The cell keeps the untreated lattice, so a modified layer can be strained. Energies have no zero-point, thermal or spin–orbit terms, and none is a barrier. These values haven't been checked against measurements. "}], "members": [{"member": "bare HfN(100), at 4.9 per nm²", "note": "Back bonds broken in the cell, besides those of the atoms that were exchanged: 1. Added atoms that lie beneath a neighbour: 0. Atoms other than H, N, O, S and halogens that lie over 1.2 Å from the starting places that they best match: 1 Hf (up to 5.6 Å; 1 lifted by over 1.5 Å, and at most 2.4). New bonds among the surface's own atoms: 1 Hf–N.", "r²SCAN+rVV10": -3.03, "RPBE": -2.46, "rev-vdW-DF2": -2.7}, {"member": "bare NbN(100), at 5.2 per nm²", "note": "Back bonds broken in the cell, besides those of the atoms that were exchanged: 8. Added atoms that lie beneath a neighbour: 0. Atoms other than H, N, O, S and halogens that lie over 1.2 Å from the starting places that they best match: 4 Nb (up to 1.9 Å). New bonds among the surface's own atoms: 2 Nb–N. Its own record lists a doubt.", "RPBE": -1.48, "rev-vdW-DF2": -1.6}, {"member": "bare TiN(100), at 5.6 per nm²", "note": "Back bonds broken in the cell, besides those of the atoms that were exchanged: 1. Added atoms that lie beneath a neighbour: 0. Atoms other than H, N, O, S and halogens that lie over 1.2 Å from the starting places that they best match: 1 Ti (up to 5.2 Å; 1 lifted by over 1.5 Å, and at most 2.1). New bonds among the surface's own atoms: 1 Ti–N.", "r²SCAN+rVV10": -2.2, "RPBE": -1.65, "rev-vdW-DF2": -1.93}, {"member": "bare VN(100), at 6.0 per nm²", "note": "Back bonds broken in the cell, besides those of the atoms that were exchanged: 2. Added atoms that lie beneath a neighbour: 1. Atoms other than H, N, O, S and halogens that lie over 1.2 Å from the starting places that they best match: 1 V (up to 3.0 Å; 1 lifted by over 1.5 Å, and at most 1.9). Its own record lists a doubt.", "r²SCAN+rVV10": -1.53, "RPBE": -0.79, "rev-vdW-DF2": -0.94}, {"member": "bare ZrN(100), at 4.8 per nm²", "note": "Back bonds broken in the cell, besides those of the atoms that were exchanged: 1. Added atoms that lie beneath a neighbour: 0. Atoms other than H, N, O, S and halogens that lie over 1.2 Å from the starting places that they best match: 1 Zr (up to 5.6 Å; 1 lifted by over 1.5 Å, and at most 2.4). New bonds among the surface's own atoms: 1 Zr–N.", "r²SCAN+rVV10": -2.85, "RPBE": -2.32, "rev-vdW-DF2": -2.56}, {"member": "bare cubic TaN(100), at 5.2 per nm²", "note": "Back bonds broken in the cell, besides those of the atoms that were exchanged: 12. Added atoms that lie beneath a neighbour: 0. Atoms other than H, N, O, S and halogens that lie over 1.2 Å from the starting places that they best match: 4 Ta (up to 2.0 Å). New bonds among the surface's own atoms: 4 Ta–N. Its own record lists a doubt.", "r²SCAN+rVV10": -3.44, "RPBE": -2.96, "rev-vdW-DF2": -2.89}]}, {"quantity": "the change of the work function, in eV", "methods_and_checks": [{"for": ["bare HfN(100), at 4.9 per nm²", "bare NbN(100), at 5.2 per nm²", "bare TiN(100), at 5.6 per nm²", "bare VN(100), at 6.0 per nm²", "bare ZrN(100), at 4.8 per nm²"], "about": "r²SCAN+rVV10, on the lowest structures that a search on learned potentials and DFT's relaxations found. A mean or a change counts from the starting surface. RPBE and rev-vdW-DF2 are single points on the r²SCAN+rVV10 structures and lattice, and of those only rev-vdW-DF2 has dispersion. The cell keeps the untreated lattice, so a modified layer can be strained. Energies have no zero-point, thermal or spin–orbit terms, and none is a barrier. These values haven't been checked against measurements. A rebuilt layer's shift of levels depends on the structure that its search ended in, which all the methods share. In 76 such layers a second search moved it by a mean 22% (0.24 eV) in r²SCAN+rVV10, and by up to 2 eV, with a change of sign. It moved 78 plain overlayers' shifts by a mean 4%, and seven of those by 0.05 to 0.5 eV."}, {"for": ["bare cubic TaN(100), at 5.2 per nm²"], "about": "r²SCAN+rVV10, on the lowest structures that a search on learned potentials and DFT's relaxations found. A mean or a change counts from the starting surface. RPBE and rev-vdW-DF2 are single points on the r²SCAN+rVV10 structures and lattice, and of those only rev-vdW-DF2 has dispersion. The cell keeps the untreated lattice, so a modified layer can be strained. Energies have no zero-point, thermal or spin–orbit terms, and none is a barrier. These values haven't been checked against measurements. A rebuilt layer's shift of levels depends on the structure that its search ended in, which all the methods share. In 76 such layers a second search moved it by a mean 22% (0.24 eV) in r²SCAN+rVV10, and by up to 2 eV, with a change of sign. It moved 78 plain overlayers' shifts by a mean 4%, and seven of those by 0.05 to 0.5 eV."}], "members": [{"member": "bare HfN(100), at 4.9 per nm²", "r²SCAN+rVV10": 0.93, "RPBE": 1.04, "rev-vdW-DF2": 0.9}, {"member": "bare NbN(100), at 5.2 per nm²", "note": "Its own record lists a doubt.", "r²SCAN+rVV10": 1.99, "RPBE": 1.9, "rev-vdW-DF2": 1.77}, {"member": "bare TiN(100), at 5.6 per nm²", "r²SCAN+rVV10": 1.59, "RPBE": 1.57, "rev-vdW-DF2": 1.46}, {"member": "bare VN(100), at 6.0 per nm²", "note": "Its own record lists a doubt.", "r²SCAN+rVV10": 1.74, "RPBE": 1.5, "rev-vdW-DF2": 1.35}, {"member": "bare ZrN(100), at 4.8 per nm²", "r²SCAN+rVV10": 1.17, "RPBE": 1.23, "rev-vdW-DF2": 1.07}, {"member": "bare cubic TaN(100), at 5.2 per nm²", "note": "Its own record lists a doubt.", "RPBE": 1.83, "rev-vdW-DF2": 1.69}]}]}